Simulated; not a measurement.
{"formula": "In(NH3)F3", "space_group": "Aem2", "property": "effective masses", "method": {"name": "r²SCAN+rVV10 without spin–orbit coupling or phonons, as the bare bands' conductivity masses, averaged over each edge's carriers at 300 K", "program": "The DFT code and BoltzTraP2 26.3.1", "known_error": "We have no test on bands as narrow as its holes', whose masses depend strongly on the functional, and whose real carriers often hop as small polarons, while in our tests the electrons' masses of 12 semiconductors were 8% off HSE06's."}, "notes": ["The layers lie in the ab plane.", "A carrier's mass is the harmonic mean over directions.", "The distance to the next band is the least at one k-point, among the states within 0.1 eV of the edge.", "The remaining notes are on the crystal's structure and ground state.", "The gap in r²SCAN+rVV10 is typically 20 to 30% too narrow, by our tests."], "structure": {"cell": {"a": 5.917, "b": 5.908, "c": 9.71}, "sites": [["In", "4c", 0.2504, 0.25, 0], ["N", "4c", 0.2161, 0.25, 0.222], ["H", "4c", 0.0478, 0.25, 0.2477], ["H", "8d", 0.2878, 0.109, 0.2641], ["F", "4a", 0, 0, 0.4836], ["F", "4b", 0.5, 0, -0.0026], ["F", "4c", 0.2626, 0.25, 0.7899]], "relaxed_in": "r²SCAN+rVV10", "starting_structure": "a guess, made by putting other elements into another crystal's structure, and relaxing or resizing it with learned potentials"}, "values": {"electron_mass_mₑ": 0.54, "electron_masses_by_direction_mₑ": {"along c": 0.52, "along b": 0.54, "along a": 0.54}, "electron_mass_within_layers_mₑ": 0.54, "electron_density_of_states_mass_mₑ": 0.53, "effective_density_of_conduction_states_at_300_K_per_cm3": 9.7e+18, "conduction_bottom_at": "Γ", "distance_to_the_next_conduction_band_eV": 3.95, "hole_mass_mₑ": 6.2, "hole_masses_by_direction_mₑ": {"along a": 4.3, "along b": 4.9, "along c": 20}, "hole_mass_within_layers_mₑ": 4.6, "hole_density_of_states_mass_mₑ": 7.7, "effective_density_of_valence_states_at_300_K_per_cm3": 5.4e+20, "valence_top_at": "Γ", "distance_to_the_next_valence_band_eV": 0.15}, "ground_state": {"method": "r²SCAN+rVV10", "program": "dft", "energy_above_hull_meV_per_atom": 0, "magnetic_order": "none"}, "run_times": {"this_property": ["r²SCAN+rVV10 single point with band energies, 5 runs (16 atoms, 60 k-points): from 5 s (bands at 60 k-points) to 14 s (bands at 255 k-points) on 16 vCPUs, summing to 51 s.", "BoltzTraP2, band interpolation and Boltzmann transport (16 atoms, 3 bands, 566 irreducible k-points): 5 s on 4 vCPUs (AMD EPYC).", "Together these used 14 vCPU-minutes."]}}